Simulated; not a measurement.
{"formula": "Pd8Pt2Zn", "space_group": "C2/m", "property": "Bader charges", "method": {"name": "r²SCAN, with Bader's analysis of the density", "program": "our DFT code", "known_error": "In our tests on over 100 crystals, our DFT code's and VASP's mean charges of an element differed by 0.01 e in the median, and by about 0.3 e at most, in perchlorates, where our DFT code's match a calculation with all the electrons."}, "notes": ["Sites are numbered by element in the order of the structure's list, and are given only where an element's atoms differ by 0.05 e or more.", "A Bader charge is not an oxidation state: in a salt it's usually smaller, and in an alloy it also counts how the atoms share the space.", "Our own script averages the atoms' charges, and gives any maximum of the density on a bond between two like atoms of a non-metal or metalloid to those atoms.", "Electrons between the atoms, as in an electride, count as an atom's unless the density has a maximum there.", "The values leave out spin–orbit coupling."], "caution": "The crystal's structure or ground state is in some doubt; see the notes after the results.", "structure": {"cell": {"a": 14.071, "b": 3.904, "c": 6.142, "beta": 105.07}, "sites": [["Pd", "4i", 0.0896, 0, 0.4469], ["Pd", "4i", 0.1805, 0, 0.9084], ["Pd", "4i", 0.3654, 0, 0.8237], ["Pd", "4i", 0.4561, 0, 0.2693], ["Pt", "4i", 0.2751, 0, 0.3673], ["Zn", "2a", 0, 0, 0]], "relaxed_in": "r²SCAN", "starting_structure": "a guess, made by putting other elements into another crystal's structure, and relaxing or resizing it with learned potentials"}, "values": {"mean_charges_e": {"Pd": -0.03, "Pt": -0.18, "Zn": 0.59}, "charges_of_unlike_sites_e": {"Pd1": 0.0, "Pd2": 0.0, "Pd3": -0.04, "Pd4": -0.07}, "mean_basin_volumes_Å3": {"Pd": 14.8, "Pt": 16.6, "Zn": 11.0}}, "ground_state": {"method": "r²SCAN", "program": "our DFT code", "energy_above_hull_meV_per_atom": 7, "magnetic_order": "ferromagnetic", "kind_of_order_is_decided_in_this_method": false}, "notes_on_the_results": {"notes": ["The remaining notes are on the crystal's structure and ground state.", "The magnetic order is undecided, since the lowest states are too close to rank with confidence. DFT often gives a metal weak moments that the real one lacks, so this one's may not be real.", "The moments vanish in a run with spin–orbit coupling, so the magnetic order that is given may exist only without it."]}, "run_times": {"this_property": ["Our DFT code, r²SCAN single point with Bader charges (11 atoms, 600 k-points, spin-polarised): 74 s on 16 vCPUs (AMD EPYC)."]}}